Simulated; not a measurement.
{"material": "P-6m2 NbN(10-11) on Pbcn MgNb₂O₆(100)", "family": "metals on semiconductors and insulators", "design": {"substrate": "MgNb2O6", "film": "NbN P-6m2", "fit": 1}, "method": "One abrupt interface between two stoichiometric slabs in vacuum, at 0 K, with the film strained to the substrate. Indices are on the axes of each space group's standard setting. Each crystal was relaxed beforehand in r²SCAN+rVV10 in VASP. The learned potential PET-MAD ranked its faces and endings, and with D3 chose the arrangement, and but for magnetic metals and some other magnets set the film's thinning and inner displacements and each slab's far face, which DFT holds as they are. r²SCAN+rVV10 in our DFT code (PAW, 480 eV, dipole correction) relaxed up to 6 Å on each side of the interface, and the same atoms of each slab alone, for up to three pairs of endings. The values are those of the pair with the highest work of separation less the cost of its two cuts, which is the potential's less what the bare slabs gain in DFT. Band edges are those of the unstrained bulk crystals in HSE06, plus any spin–orbit shift from r²SCAN in VASP, lined up by the atoms' potentials in each slab's middle, and followed to the interface along any field there.", "check_against_measurements": {"summary": "The barriers were compared with published measurements on 249 pairs, whatever face was measured and with a pair's two barriers related by its measured gap, and were 0.45 eV off for electrons and 0.53 for holes (root mean square), with the largest misses on wide gaps. Their differences between two substrates under one metal beat predicting none, though for electrons only narrowly without the gaps of over 5 eV, but those between two metals on one substrate didn't: they were 0.44 eV off against 0.38, though 70% of those measured at 0.2 eV or more had the right sign. The works were compared with those of 62 pairs, mostly from liquid drops on ceramics or glass and then raised by 28% (the median by which the solid metals' calculated surface energies exceed their liquids' measured surface tensions), and were 0.76 J/m² too high on average, most of all on nitrides, SiC and diamond, and their differences were worse than predicting none (1.04 against 0.54 J/m²). The dipole is unchecked. Where two metals' barriers were calculated to differ by 0.65 eV or more, the measured difference was typically a third of that, so a ranking of metals is the calculation's, and may not hold in real contacts. The 25 electron barriers that were calculated at 0.6 eV or less, with 1.5 eV or more for holes, were 0.5 eV too low on average. About a fifth of the library was added after this comparison: most of its magnets, ordered alloys and semimetals, every crystal of over 24 atoms, and those with Pr, Nd or a noble gas. Eleven electron barriers with those metals, seven of them Cr's, were then 0.77 eV off, or 0.43 without Cr on BN, which was 2.2 eV too low. Three more were stopped unfinished.", "properties": {"electron barrier": {"bar": "missed, with an error in a change of substrate of 0.63 eV, against a bar of 0.40 and 1.31 for predicting no change", "least_change_taken_as_resolved": "0.65 eV"}, "hole barrier": {"bar": "missed, with an error in a change of substrate of 0.80 eV, against a bar of 0.40 and 1.71 for predicting no change", "least_change_taken_as_resolved": "0.8 eV"}}, "failed": {"a barrier's change between two metals on one substrate": "an error of 0.44 eV, against a bar of 0.40 and 0.38 for predicting no change", "work of separation": "an error in a change of 1.04 J/m², against a bar of 0.45 and 0.54 for predicting no change"}}, "known_limit": "Against measurements of liquid metals on crystals with a gap, this method's works of separation did worse than predicting no change. They are those of ideal, clean faces, and can be many times the measured ones, above all on diamond, SiC and nitrides.", "warnings": ["Only those faces of MgNb₂O₆ that have small cells were tried, so it may have one of lower energy.", "Nothing tests how far the two crystals would react in time, or whether this interface could be grown. Other faces, endings or oxygen contents can give very different values."], "caution": "Some of these results are doubtful; see the notes after them.", "substrate": {"formula": "MgNb2O6", "space_group": "Pbcn", "lattice_lengths_A": [14.157, 5.684, 5.014], "face": "(100)", "cells_in_the_ending": 1, "outer_planes_before_relaxing": "Mg, O₄ at 1.2 Å, Nb₂ at 2.3 Å (the cut goes through a plane of Mg₂, and leaves it partly filled, with Mg)", "on_the_relaxed_bare_face": "each element's outermost atom lies at a depth of 0.0 Å for Mg, 0.4 Å for O and 1.5 Å for Nb", "hse06_gap_eV": 5.18, "r2scan_rvv10_gap_without_spin_orbit_coupling_eV": 4.09, "spin_orbit_coupling_included": true, "bare_ionisation_energy_eV": 6.73, "bare_electron_affinity_eV": 1.55}, "film": {"formula": "NbN", "space_group": "P-6m2", "lattice_lengths_A": [2.948, 2.948, 2.873], "face": "(10-11)", "cells_in_the_ending": 1, "outer_planes_before_relaxing": "Nb, N at 0.3 Å, Nb at 1.9 Å, N at 2.2 Å", "on_the_relaxed_bare_face": "each element's outermost atom lies at a depth of 0.0 Å for Nb and 0.3 Å for N", "note": "The lattice lengths are the unstrained crystal's, and the bare levels the strained film's.", "bare_work_function_eV": 3.51}, "fit": "5 cells of NbN(10-11) on 2 of MgNb₂O₆(100), with [1-10-1] along [010], in 57.0 Å² and 178 atoms; the film is strained by +4.9% and −4.1% in the plane and −0.2% along its normal", "values": {"electron_barrier_eV": 1.05, "hole_barrier_eV": 4.13, "work_of_separation_J_per_m2": 2.86, "shortest_distance_across_A": 1.9, "interface_dipole_eV": 0.91}, "standard_errors": {}, "definitions": {"electron_barrier_eV": "The substrate's conduction edge less the Fermi level.", "hole_barrier_eV": "The Fermi level less the substrate's valence edge.", "work_of_separation_J_per_m2": "The energy to part the interface into two relaxed slabs, with the film still strained.", "shortest_distance_across_A": "The shortest distance between an atom of the substrate and one of the film.", "interface_dipole_eV": "How far joining raises the film's levels against the substrate's, from where a common vacuum level puts them."}, "search": ["the learned potential PET-MAD, with D3's dispersion, relaxed 32 placings, and has a work of separation of 2.83 J/m² for this one", "MgNb₂O₆ ends, before relaxing and in one cell of its face, in Mg, O₄ at 1.2 Å, Nb₂ at 2.3 Å (the cut goes through a plane of Mg₂, and leaves it partly filled, with Mg)", "NbN ends, before relaxing and in one cell of its face, in Nb, N at 0.3 Å, Nb at 1.9 Å, N at 2.2 Å"], "other_endings": [], "bonding": "shortest distance across 1.90 Å (Nb–O, the film's atom first); contacts within 1.17 times their covalent radii and 0.7 Å of both atoms' shortest: Nb–O 19.3 per nm² at 1.90–2.39 Å", "structure": {"cell_A": [[0.0, 5.684, 0.0], [-10.029, 0.0, 0.0], [0.0, 0.0, 46.08]], "symbols": "Mg O O O O Nb Nb O O O O Nb Nb O O O O Mg Mg O O O O Nb Nb O O O O Nb Nb O O O O Mg Mg O O O O Nb Nb O O O O Nb Nb O O O O Mg Mg O O O O Nb Nb O O O O Nb Nb O O O O Mg Mg O O O O Nb Nb O O O O Nb Nb O O O O Mg Mg O O O O Nb Nb O O O O Nb Nb O O O O Mg N Nb N Nb N Nb N Nb N Nb N Nb N Nb N Nb N Nb N Nb N Nb N Nb N Nb N Nb N Nb N Nb N Nb N Nb N Nb N Nb N Nb N Nb N Nb N Nb N Nb N Nb N Nb N Nb N Nb N Nb N Nb N Nb N Nb N Nb N Nb", "substrate_atoms": 108, "positions_from_the_learned_potential_A": [[-1.02, 4.14, 6.54], [-1.82, 2.43, 6.88], [-4.35, 3.43, 7.06], [-4.96, 0.31, 7.1], [-2.35, 5.32, 7.16], [-1.31, 1.19, 8.05], [-3.79, 4.66, 8.22], [-2.96, 0.81, 9.29], [-0.44, 4.96, 9.36], [-0.4, 2.15, 9.5], [-2.89, 3.56, 9.54], [-3.78, 1.8, 10.73], [-1.26, 3.89, 10.74], [-2.15, 2.24, 11.65], [-4.65, 3.44, 11.65], [-4.57, 0.64, 11.87], [-2.07, 5.04, 11.87], [-1.25, 0.94, 12.99], [-3.76, 4.75, 12.99], [-0.44, 5.04, 14.11], [-2.95, 0.64, 14.11], [-2.87, 3.44, 14.34], [-0.36, 2.24, 14.34], [-1.24, 3.89, 15.25], [-3.75, 1.79, 15.25], [-4.61, 3.54, 16.45], [-2.1, 2.14, 16.45], [-2.1, 4.98, 16.61], [-4.61, 0.7, 16.61], [-3.75, 4.64, 17.81], [-1.24, 1.05, 17.81], [-0.36, 5.08, 18.73], [-2.87, 0.6, 18.73], [-2.95, 3.49, 18.95], [-0.44, 2.2, 18.95], [-3.76, 1.9, 20.07], [-1.25, 3.78, 20.07], [-2.07, 2.2, 21.19], [-4.57, 3.49, 21.19], [-4.65, 0.6, 21.41], [-2.15, 5.08, 21.41], [-1.26, 1.02, 22.27], [-3.83, 4.71, 22.26], [-2.88, 0.62, 23.64], [-0.4, 5.16, 23.53], [-0.54, 2.23, 23.62], [-2.85, 3.64, 23.8], [-3.33, 2.02, 24.87], [-0.87, 3.83, 24.81], [-2.02, 2.57, 26.18], [-4.44, 3.27, 25.94], [-4.27, 0.83, 26.3], [-1.88, 5.13, 26.01], [-3.71, 4.95, 25.24], [-6.03, 4.14, 6.54], [-6.83, 2.43, 6.88], [-9.36, 3.43, 7.06], [-9.98, 0.31, 7.1], [-7.37, 5.32, 7.16], [-6.32, 1.19, 8.05], [-8.81, 4.66, 8.22], [-7.97, 0.81, 9.29], [-5.46, 4.96, 9.36], [-5.41, 2.15, 9.5], [-7.9, 3.56, 9.54], [-8.8, 1.8, 10.73], [-6.28, 3.89, 10.74], [-7.16, 2.24, 11.65], [-9.67, 3.44, 11.65], [-9.59, 0.64, 11.87], [-7.08, 5.04, 11.87], [-6.27, 0.94, 12.99], [-8.78, 4.75, 12.99], [-5.46, 5.04, 14.11], [-7.96, 0.64, 14.11], [-7.88, 3.44, 14.34], [-5.37, 2.24, 14.34], [-6.26, 3.89, 15.25], [-8.77, 1.79, 15.25], [-9.63, 3.54, 16.45], [-7.12, 2.14, 16.45], [-7.12, 4.98, 16.61], [-9.63, 0.7, 16.61], [-8.77, 4.64, 17.81], [-6.26, 1.05, 17.81], [-5.37, 5.08, 18.73], [-7.88, 0.6, 18.73], [-7.96, 3.49, 18.95], [-5.46, 2.2, 18.95], [-8.78, 1.9, 20.07], [-6.27, 3.78, 20.07], [-7.08, 2.2, 21.19], [-9.59, 3.49, 21.19], [-9.67, 0.6, 21.41], [-7.16, 5.08, 21.41], [-6.4, 0.96, 22.31], [-8.86, 4.65, 22.35], [-7.86, 0.67, 23.69], [-5.18, 4.88, 23.73], [-5.25, 1.97, 23.76], [-7.64, 3.67, 23.49], [-8.75, 2.39, 24.68], [-6.19, 3.3, 24.79], [-7.2, 2.02, 26.03], [-9.1, 4.0, 25.88], [-9.66, 1.1, 25.98], [-6.48, 4.64, 26.29], [-8.03, 0.03, 25.79], [-5.97, 4.1, 39.54], [-5.87, 2.05, 39.29], [-4.38, 2.88, 37.71], [-6.11, 4.17, 37.41], [-6.71, 2.74, 35.8], [-4.43, 2.9, 35.48], [-5.03, 1.46, 33.9], [-6.76, 2.76, 33.58], [-5.36, 3.6, 31.99], [-5.08, 1.48, 31.67], [-7.68, 3.47, 30.01], [-5.38, 3.63, 29.72], [-5.98, 2.21, 28.29], [-5.63, 0.14, 27.81], [-3.97, 0.69, 39.54], [-3.86, 4.32, 39.29], [-2.38, 5.15, 37.71], [-4.1, 0.76, 37.41], [-4.7, 5.01, 35.8], [-2.43, 5.17, 35.48], [-3.02, 3.74, 33.9], [-4.76, 5.03, 33.58], [-3.36, 0.19, 32.01], [-3.08, 3.75, 31.69], [-5.67, 0.07, 30.05], [-3.39, 0.2, 29.77], [-3.98, 4.48, 28.29], [-3.66, 2.35, 27.78], [-9.99, 5.24, 39.54], [-9.88, 3.19, 39.29], [-8.4, 4.02, 37.71], [-0.09, 5.3, 37.41], [-0.69, 3.88, 35.8], [-8.44, 4.03, 35.48], [-9.04, 2.6, 33.9], [-0.74, 3.89, 33.58], [-9.35, 4.73, 31.99], [-9.08, 2.62, 31.67], [-1.67, 4.6, 30.15], [-9.42, 4.75, 29.72], [-0.06, 3.3, 28.3], [-9.82, 1.23, 27.87], [-1.96, 2.97, 39.54], [-1.86, 0.91, 39.29], [-0.37, 1.74, 37.71], [-2.09, 3.03, 37.41], [-2.7, 1.6, 35.8], [-0.42, 1.76, 35.48], [-1.02, 0.33, 33.9], [-2.75, 1.62, 33.58], [-1.34, 2.46, 32.03], [-1.05, 0.34, 31.69], [-3.67, 2.33, 30.08], [-1.41, 2.47, 29.8], [-1.99, 1.02, 28.35], [-1.7, 4.61, 27.86], [-7.98, 1.83, 39.54], [-7.87, 5.46, 39.29], [-6.39, 0.6, 37.71], [-8.11, 1.89, 37.41], [-8.71, 0.47, 35.8], [-6.44, 0.62, 35.48], [-7.03, 4.87, 33.9], [-8.77, 0.48, 33.58], [-7.36, 1.33, 31.98], [-7.08, 4.89, 31.65], [-9.7, 1.19, 30.13], [-7.41, 1.35, 29.7], [-8.09, 5.62, 28.18], [-7.7, 3.46, 27.73]], "relaxed_positions_A": [[-1.02, 4.14, 6.54], [-1.82, 2.43, 6.88], [-4.35, 3.43, 7.06], [-4.96, 0.31, 7.1], [-2.35, 5.32, 7.16], [-1.31, 1.19, 8.05], [-3.79, 4.66, 8.22], [-2.96, 0.81, 9.29], [-0.44, 4.96, 9.36], [-0.4, 2.15, 9.5], [-2.89, 3.56, 9.54], [-3.78, 1.8, 10.73], [-1.26, 3.89, 10.74], [-2.15, 2.24, 11.65], [-4.65, 3.44, 11.65], [-4.57, 0.64, 11.87], [-2.07, 5.04, 11.87], [-1.25, 0.94, 12.99], [-3.76, 4.75, 12.99], [-0.44, 5.04, 14.11], [-2.95, 0.64, 14.11], [-2.87, 3.44, 14.34], [-0.36, 2.24, 14.34], [-1.24, 3.89, 15.25], [-3.75, 1.79, 15.25], [-4.61, 3.54, 16.45], [-2.1, 2.14, 16.45], [-2.1, 4.98, 16.61], [-4.61, 0.7, 16.61], [-3.75, 4.64, 17.81], [-1.24, 1.05, 17.81], [-0.36, 5.08, 18.73], [-2.87, 0.6, 18.73], [-2.95, 3.49, 18.95], [-0.44, 2.2, 18.95], [-3.76, 1.9, 20.07], [-1.25, 3.78, 20.07], [-2.07, 2.2, 21.19], [-4.57, 3.49, 21.19], [-4.65, 0.6, 21.41], [-2.15, 5.08, 21.41], [-1.25, 1.02, 22.31], [-3.81, 4.7, 22.26], [-2.89, 0.7, 23.64], [-0.41, 5.16, 23.54], [-0.56, 2.23, 23.6], [-2.84, 3.78, 23.78], [-3.2, 2.14, 24.88], [-1.01, 3.79, 24.89], [-2.0, 2.7, 26.43], [-4.4, 3.34, 25.89], [-4.26, 0.9, 26.4], [-1.91, 5.25, 26.03], [-3.75, 5.1, 25.22], [-6.03, 4.14, 6.54], [-6.83, 2.43, 6.88], [-9.36, 3.43, 7.06], [-9.98, 0.31, 7.1], [-7.37, 5.32, 7.16], [-6.32, 1.19, 8.05], [-8.81, 4.66, 8.22], [-7.97, 0.81, 9.29], [-5.46, 4.96, 9.36], [-5.41, 2.15, 9.5], [-7.9, 3.56, 9.54], [-8.8, 1.8, 10.73], [-6.28, 3.89, 10.74], [-7.16, 2.24, 11.65], [-9.67, 3.44, 11.65], [-9.59, 0.64, 11.87], [-7.08, 5.04, 11.87], [-6.27, 0.94, 12.99], [-8.78, 4.75, 12.99], [-5.46, 5.04, 14.11], [-7.96, 0.64, 14.11], [-7.88, 3.44, 14.34], [-5.37, 2.24, 14.34], [-6.26, 3.89, 15.25], [-8.77, 1.79, 15.25], [-9.63, 3.54, 16.45], [-7.12, 2.14, 16.45], [-7.12, 4.98, 16.61], [-9.63, 0.7, 16.61], [-8.77, 4.64, 17.81], [-6.26, 1.05, 17.81], [-5.37, 5.08, 18.73], [-7.88, 0.6, 18.73], [-7.96, 3.49, 18.95], [-5.46, 2.2, 18.95], [-8.78, 1.9, 20.07], [-6.27, 3.78, 20.07], [-7.08, 2.2, 21.19], [-9.59, 3.49, 21.19], [-9.67, 0.6, 21.41], [-7.16, 5.08, 21.41], [-6.39, 0.93, 22.3], [-8.91, 4.64, 22.41], [-7.86, 0.73, 23.67], [-5.21, 4.93, 23.72], [-5.28, 2.03, 23.74], [-7.62, 3.73, 23.55], [-8.79, 2.47, 24.68], [-6.15, 3.33, 24.79], [-7.19, 2.12, 26.02], [-9.08, 4.02, 25.94], [-9.63, 1.19, 26.01], [-6.47, 4.71, 26.3], [-8.03, 0.06, 25.72], [-6.0, 4.12, 39.58], [-5.89, 2.07, 39.33], [-4.4, 2.9, 37.75], [-6.13, 4.18, 37.45], [-6.73, 2.76, 35.84], [-4.45, 2.91, 35.52], [-5.05, 1.48, 33.94], [-6.78, 2.77, 33.62], [-5.38, 3.62, 32.02], [-5.1, 1.5, 31.71], [-7.7, 3.49, 30.05], [-5.39, 3.65, 29.78], [-5.98, 2.23, 28.34], [-5.61, 0.17, 27.85], [-3.99, 0.71, 39.58], [-3.88, 4.34, 39.33], [-2.4, 5.17, 37.75], [-4.12, 0.77, 37.45], [-4.72, 5.03, 35.84], [-2.45, 5.19, 35.52], [-3.04, 3.75, 33.94], [-4.78, 5.05, 33.62], [-3.37, 0.21, 32.05], [-3.09, 3.77, 31.73], [-5.69, 0.09, 30.09], [-3.38, 0.23, 29.83], [-3.98, 4.5, 28.34], [-3.64, 2.36, 27.85], [-10.01, 5.26, 39.58], [-9.9, 3.2, 39.33], [-8.42, 4.03, 37.75], [-0.11, 5.32, 37.45], [-0.71, 3.89, 35.84], [-8.47, 4.05, 35.52], [-9.06, 2.62, 33.94], [-0.76, 3.91, 33.62], [-9.37, 4.75, 32.03], [-9.09, 2.63, 31.71], [-1.68, 4.61, 30.18], [-9.43, 4.77, 29.78], [-0.06, 3.31, 28.36], [-9.82, 1.25, 27.9], [-1.98, 2.98, 39.58], [-1.88, 0.93, 39.33], [-0.39, 1.76, 37.75], [-2.12, 3.05, 37.45], [-2.72, 1.62, 35.84], [-0.44, 1.78, 35.52], [-1.04, 0.34, 33.94], [-2.77, 1.64, 33.62], [-1.36, 2.48, 32.06], [-1.07, 0.36, 31.73], [-3.68, 2.35, 30.14], [-1.4, 2.5, 29.85], [-2.01, 1.04, 28.42], [-1.72, 4.6, 27.86], [-8.0, 1.85, 39.58], [-7.89, 5.48, 39.33], [-6.41, 0.62, 37.75], [-8.13, 1.91, 37.45], [-8.73, 0.48, 35.84], [-6.46, 0.64, 35.52], [-7.06, 4.89, 33.94], [-8.79, 0.5, 33.62], [-7.37, 1.35, 32.02], [-7.1, 4.91, 31.69], [-9.72, 1.2, 30.17], [-7.41, 1.38, 29.75], [-8.11, 5.64, 28.25], [-7.69, 3.52, 27.78]], "largest_force_eV_per_A": 0.047}, "notes_on_the_results": {"warnings": ["MgNb₂O₆'s bare levels, and so the dipole, are those of its partly filled plane, and may be far from a real surface's. So may the line-up, where the crystals hardly bond.", "The joined cell has rearranged, moving an atom of Mg in MgNb₂O₆ by 2.0 Å, and another search could end elsewhere."]}, "run_times": ["structure search with the learned potential PET-MAD and D3 (178 atoms): 412 s on 16 vCPUs (Intel Xeon).", "r²SCAN+rVV10 potentials and edges of a bulk crystal in our DFT code (36 atoms): 7 s on 16 vCPUs (AMD EPYC).", "HSE06 band edges of a bulk crystal in our DFT code (36 atoms): 15 s on 60 vCPUs (AMD EPYC).", "r²SCAN+rVV10 relaxation of a slab in our DFT code, 3 runs (70 to 178 atoms): 90 to 1,006 s each on 16 vCPUs (AMD EPYC, Intel Xeon).", "r²SCAN+rVV10 single point of a slab in our DFT code (178 atoms): 247 s on 60 vCPUs (AMD EPYC).", "r²SCAN+rVV10 single point of a slab in our DFT code, 2 runs (70 to 108 atoms): 65 to 84 s each on 16 vCPUs (AMD EPYC)."]}